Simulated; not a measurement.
{"series": "Local modes of N_O–Sr_Hf(+1) across hosts", "what_changes": "the host", "about": "These values are gathered from the members' own records, and the series may have further members that aren't given here. A pair of members is compared in the methods that have both. The methods disagree on it if two put it in opposite orders, each by more than any stated margin, and it's otherwise too close to tell if one is within that margin. Signs are counted likewise. A percentage is null where the mean size is within the margin. Agreement between methods doesn't show that they're right.", "quantities": [{"quantity": "the harmonic wavenumber of the highest local vibrational mode of the defect's light atoms and their neighbours, in cm⁻¹", "methods_and_checks": ["Plane-wave PAW DFT in VASP, by finite displacements, in cells of 64 to 224 sites. Each method relaxes the defect itself, on one fixed lattice. A mode counts as local only outside the host's phonon bands, so a defect with none may still vibrate faster than one whose mode lies in a gap between them. Another method's value is for the mode that is highest in r²SCAN, though it may not be that method's own highest. It's r²SCAN's value times their ratio, which may be from a smaller cell or fewer k-points. A small v is a vacancy. For modes of heavier atoms, r²SCAN passed a check against 45 measured lines in semiconductors, with none in an oxide. It found no mode for one. Its harmonic values of the rest were 2.0% off on average and 9% at worst, and its changes between defects in one host were 8% off, with the right sign in 269 of the 270 that were over 3%. HSE06 was about 2% off, and PBEsol and RPBE 3 to 4% too low."], "members": [{"member": "Hf₀.₅Zr₀.₅O₂ in hafnia's polar orthorhombic form, with Hf and Zr in alternate (001) planes", "note": "In r²SCAN it lies 17% above the host's phonon bands. The light atom with the largest share is N (57%), which is nearest to O at 1.47 Å and O at 1.47 Å.", "r²SCAN": 915.0, "HSE06": 972.0, "PBEsol": 900.0, "RPBE": 890.0}, {"member": "polar orthorhombic HfO₂", "note": "In r²SCAN it lies 19% above the host's phonon bands. The light atom with the largest share is N (66%), which is nearest to O at 1.47 Å and O at 1.48 Å. Its form may be metastable in r²SCAN.", "r²SCAN": 937.0, "HSE06": 998.0, "PBEsol": 935.0, "RPBE": 913.0}], "agreement": {"margin": 10.0, "all methods": {"on_each_member's_sign": {"agree": 2, "disagree": 0}, "on_each_pair's_order": {"agree": 1, "disagree": 0}}, "HSE06 against r²SCAN": {"on_each_member's_sign": {"agree": 2, "disagree": 0}, "on_each_pair's_order": {"agree": 1, "disagree": 0}, "mean_difference": 59.0, "mean_absolute_difference_as_percent_of_the_mean_size": 6.4, "mean_absolute_difference_in_changes_between_members_as_percent_of_their_mean_size": 18.2}, "PBEsol against r²SCAN": {"on_each_member's_sign": {"agree": 2, "disagree": 0}, "on_each_pair's_order": {"agree": 1, "disagree": 0}, "mean_difference": -8.5, "mean_absolute_difference_as_percent_of_the_mean_size": 0.9, "mean_absolute_difference_in_changes_between_members_as_percent_of_their_mean_size": 59.1}, "RPBE against r²SCAN": {"on_each_member's_sign": {"agree": 2, "disagree": 0}, "on_each_pair's_order": {"agree": 1, "disagree": 0}, "mean_difference": -24.5, "mean_absolute_difference_as_percent_of_the_mean_size": 2.6, "mean_absolute_difference_in_changes_between_members_as_percent_of_their_mean_size": 4.5}}}]}